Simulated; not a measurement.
{"formula": "Ag3MnCr8S16", "space_group": "R3m", "property": "orbital make-up of the electronic states", "method": {"name": "r²SCAN, with Löwdin's projections of the states", "program": "our DFT code", "known_error": "In our tests on 61 crystals, our DFT code and VASP agreed within 0.05 eV on a centre and 1 point on a share nine times in ten, but another choice of orbitals often changes a share by 10 to 60% of itself, and typically moves a centre by 0.1 eV, or by 0.3 for an early metal's d and 0.7 for a metal's p."}, "notes": ["Our DFT code projects the states on free atoms' orbitals, made orthogonal by Löwdin's method, and our own script averages over energy, so counts and shares are approximate.", "A shell's centre is the mean energy of the middle 80% of its filled states, over all its element's atoms, and its marks are the means around their 10% and 90% points. Its count includes its share of the bonds, so a formally empty shell has one too.", "Energies are from the Fermi level, and states are counted down to −12 eV, or −17 for Cr 3d and S 3p. A shell may have gaps between its marks, so its centre is a mean and needn't be a level. Weight in a distant band can pull a mark far out, and the centre too.", "Densities of states are of both spins, and are converged to about 5%, except beside narrow peaks and in dips. Those at the Fermi level are averaged over about 0.1 eV, so beside a steep edge they take in its tail.", "The rest of the states lies in shells that aren't named, such as most elements' outer s, or in no orbital, as between the atoms. Most metals' empty p shells aren't projected on, so their neighbours' counts and shares take in part of that weight.", "The remaining notes are on the crystal's structure and ground state.", "Without a U, r²SCAN can turn an insulating sulfide or selenide with moments into a metal, as r²SCAN did GaV₄S₈ in our tests, though most such metals had no gap in HSE06 either.", "r²SCAN can give a metal moments that are too large, or that the real one lacks, and can choose the wrong order."], "caution": "The crystal's structure or ground state is in some doubt; see the notes after the results.", "values": {"filled_shells": {"Ag 4d": {"electrons_per_atom": 9.7, "centre_eV": -3.71, "lower_mark_eV": -5.1, "upper_mark_eV": -1.6}, "Mn 3d": {"electrons_per_atom": 5.2, "centre_eV": -3.12, "lower_mark_eV": -4.6, "upper_mark_eV": -1.3}, "Cr 3d": {"electrons_per_atom": 4.7, "centre_eV": -2.19, "lower_mark_eV": -5.5, "upper_mark_eV": -0.7}, "S 3p": {"electrons_per_atom": 4.7, "centre_eV": -3.14, "lower_mark_eV": -5.2, "upper_mark_eV": -0.9}}, "states_at_the_fermi_level_per_eV_per_atom": 0.34, "mean_states_per_eV_per_atom_in_ranges_from_the_fermi_level": {"−1.5 to 0 eV": 0.77, "−0.3 to 0 eV": 0.37, "0 to 0.3 eV": 0.29, "0 to 1.5 eV": 0.071}, "shares_at_the_fermi_level_percent": {"S 3p": 61, "Cr 3d": 25, "Ag 4d": 8, "Mn 3d": 2, "the rest": 4}, "states_at_the_fermi_level_per_eV_per_atom_of_its_element": {"Ag 4d": 0.26, "Mn 3d": 0.23, "Cr 3d": 0.3, "S 3p": 0.36}}, "structure": {"cell": {"a": 7.167, "c": 35.087}, "sites": [["Ag", "3a", 0, 0, 0], ["Ag", "3a", 0, 0, 0.1252], ["Ag", "3a", 0, 0, 0.4996], ["Mn", "3a", 0, 0, 0.6245], ["Cr", "3a", 0, 0, 0.3134], ["Cr", "3a", 0, 0, 0.8118], ["Cr", "9b", 0.165, 0.835, 0.8954], ["Cr", "9b", 0.1659, 0.8341, 0.3955], ["S", "3a", 0, 0, 0.1951], ["S", "3a", 0, 0, 0.43], ["S", "3a", 0, 0, 0.6917], ["S", "3a", 0, 0, 0.9304], ["S", "9b", 0.1479, 0.8521, 0.7678], ["S", "9b", 0.1529, 0.8471, 0.2692], ["S", "9b", 0.1851, 0.8149, 0.023], ["S", "9b", 0.1857, 0.8143, 0.5228]], "relaxed_in": "r²SCAN", "starting_structure": "a guess, made by putting other elements into another crystal's structure, and relaxing or resizing it with learned potentials"}, "ground_state": {"method": "r²SCAN", "program": "our DFT code", "energy_above_hull_meV_per_atom": 2, "magnetic_order": "ferromagnetic"}, "notes_on_the_results": {"notes": ["Within 1.5 eV of the Fermi level the density of states, per eV and atom and averaged over about 0.1 eV, is highest (1.47) at −1.15 eV. Unaveraged, it is under 0.002, as in a gap or a very light band, from about +0.42 to +1.47 eV.", "The remaining notes are on the crystal's structure and ground state.", "The Mn ions lie on a symmetry axis and, by a rough count from the net moment, may have their d level partly filled, and no run started from a Jahn–Teller distortion that alternates from ion to ion. So r²SCAN could have missed a gap that needs such a distortion, or an order of the orbitals or charges.", "The ground state's Fermi level lies about 0.4 eV below a gap of about 1.1 eV, with 3 holes between them for every 28 atoms."]}, "run_times": {"this_property": ["Our DFT code, r²SCAN single point with density of states (28 atoms, 6×6×6 k-mesh, 11×11×11 k-mesh for the density of states, spin-polarised): 7.2 min on 16 vCPUs (AMD EPYC)."]}}